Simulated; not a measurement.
{"material": "P4₁2₁2 SiO₂(001) on R-3m CdCN₂(01-12)", "family": "junctions of semiconductors and insulators", "design": {"substrate": "CdCN2", "film": "SiO2 P4_12_12", "fit": 1}, "method": "One abrupt interface between two stoichiometric slabs in vacuum, at 0 K, with the film strained to the substrate. Indices are on the axes of each space group's standard setting. Each crystal was relaxed beforehand in r²SCAN+rVV10 in VASP. The learned potential PET-MAD ranked its faces and endings, and with D3 chose the arrangement, and but for magnetic metals and some other magnets set the film's thinning and inner displacements and each slab's far face, which DFT holds as they are. r²SCAN+rVV10 in our DFT code (PAW, 480 eV, dipole correction) relaxed up to 6 Å on each side of the interface, and the same atoms of each slab alone, for up to three pairs of endings. The values are those of the pair with the highest work of separation less the cost of its two cuts, which is the potential's less what the bare slabs gain in DFT. Band edges are those of the unstrained bulk crystals in HSE06, plus any spin–orbit shift from r²SCAN in VASP, lined up by the atoms' potentials in each slab's middle, and followed to the interface along any field there.", "check_against_measurements": {"summary": "The valence offsets were compared with published measurements on 103 pairs, whatever face was measured, and the conduction offsets on 40, many of them derived from measured gaps. They were 0.91 and 0.93 eV off (root mean square). Half of the valence offsets were within 0.38 eV, but 19 missed by over 1 eV, and the worst by 3.9 eV. Sorted afterwards, those with a face that is said to be made neutral by a partly filled plane, or with a warning of a field, did no better than predicting no change, and those with a gap of over 6 eV were about 1.2 eV off. The work and the dipole are unchecked. About a fifth of the library was added after this comparison: most of its magnets, ordered alloys and semimetals, every crystal of over 24 atoms, and those with Pr, Nd or a noble gas.", "properties": {"valence offset": {"bar": "missed, with a mean error in a change of 0.92 eV, against a bar of 0.35 and 1.76 for predicting no change", "least_change_taken_as_resolved": "0.95 eV"}, "conduction offset": {"bar": "missed, with a mean error in a change of 0.70 eV, against a bar of 0.35 and 1.42 for predicting no change", "least_change_taken_as_resolved": "0.95 eV"}}}, "known_limit": "Our DFT code often warns that a k-mesh, which is shifted off Γ, lacks the crystal's symmetry. For 107 bulk crystals with that warning, the HSE06 gaps were within 0.1 eV of VASP's. Its effect on the slabs is untested.", "warnings": ["Nothing tests how far the two crystals would react in time, or whether this interface could be grown. Other faces, endings or oxygen contents can give very different values."], "caution": "Some of these results are doubtful; see the notes after them.", "substrate": {"formula": "CdCN2", "space_group": "R-3m", "lattice_lengths_A": [3.533, 3.533, 14.586], "face": "(01-12)", "cells_in_the_ending": 1, "outer_planes_before_relaxing": "N, CdC at 0.5 Å, N at 1.0 Å, N at 2.8 Å", "on_the_relaxed_bare_face": "each element's outermost atom lies at a depth of 0.0 Å for N, 0.3 Å for C and 0.4 Å for Cd", "hse06_gap_eV": 3.6, "r2scan_rvv10_gap_without_spin_orbit_coupling_eV": 2.73, "spin_orbit_coupling_included": true, "bare_ionisation_energy_eV": 5.7, "bare_electron_affinity_eV": 2.1}, "film": {"formula": "SiO2", "space_group": "P4_12_12", "lattice_lengths_A": [4.954, 4.954, 6.855], "face": "(001)", "cells_in_the_ending": 1, "outer_planes_before_relaxing": "O, Si at 0.4 Å, O at 0.9 Å, O at 1.7 Å", "on_the_relaxed_bare_face": "each element's outermost atom lies at a depth of 0.0 Å for O and 1.4 Å for Si", "note": "The lattice lengths are the unstrained crystal's, and the bare levels the strained film's.", "hse06_gap_eV": 7.56, "r2scan_rvv10_gap_without_spin_orbit_coupling_eV": 6.27, "spin_orbit_coupling_included": false, "bare_ionisation_energy_eV": 11.25, "bare_electron_affinity_eV": 3.7}, "fit": "3 cells of SiO₂(001) on 4 of CdCN₂(01-12), with [110] along [2-1-10], in 74.5 Å² and 211 atoms; the film is strained by +0.9% and +0.4% in the plane and −0.6% along its normal", "values": {"valence_offset_eV": -2.12, "conduction_offset_eV": 1.83, "work_of_separation_J_per_m2": 1.66, "shortest_distance_across_A": 1.74, "interface_dipole_eV": 3.43, "alignment": "straddling (type I), with the lower conduction edge in CdCN₂ and the higher valence edge in CdCN₂"}, "standard_errors": {"work_of_separation_J_per_m2": 0.01, "valence_offset_eV": 0.03, "conduction_offset_eV": 0.03, "interface_dipole_eV": 0.03}, "definitions": {"valence_offset_eV": "The film's valence edge less the substrate's.", "conduction_offset_eV": "The film's conduction edge less the substrate's.", "work_of_separation_J_per_m2": "The energy to part the interface into two relaxed slabs, with the film still strained.", "shortest_distance_across_A": "The shortest distance between an atom of the substrate and one of the film.", "interface_dipole_eV": "How far joining raises the film's levels against the substrate's, from where a common vacuum level puts them.", "standard_errors": "Rough allowances for tied endings, a field in a slab, charge in r²SCAN's bands or a semimetal's gap on the k-mesh. They aren't statistical, and leave out the method's own error."}, "search": ["the learned potential PET-MAD, with D3's dispersion, relaxed 32 placings of 2 pairs of endings, and has a work of separation of 1.59 J/m² for this one", "CdCN₂ ends, before relaxing and in one cell of its face, in N, CdC at 0.5 Å, N at 1.0 Å, N at 2.8 Å", "SiO₂ ends, before relaxing and in one cell of its face, in O, Si at 0.4 Å, O at 0.9 Å, O at 1.7 Å", "SiO₂ is chiral, and the search may have laid it in either hand"], "other_endings": ["in the same DFT with SiO₂ ending in O, Si at 1.3 Å, O at 1.7 Å, O at 2.5 Å, which ranks 0.01 J/m² behind: valence offset −2.18 eV, conduction offset +1.78 eV, dipole +3.37 eV and work of separation 1.68 J/m², with a bare ionisation energy of 11.25 eV for SiO₂ and Si–N nearest across (its joined cell's furthest atom, of O, moved 2.70 Å; less sure, for states deep in a bare slab's gap, a rearranged joined cell and a rearranged bare slab)", "another pair of endings ties with the first, in this ranking or in the potential's alone, so its values could have come first"], "bonding": "shortest distance across 1.74 Å (Si–N, the film's atom first); contacts within 1.17 times their covalent radii and 0.7 Å of both atoms' shortest: Si–N 2.7 per nm² at 1.74–1.80 Å, O–Cd 4.0 per nm² at 2.12–2.29 Å", "structure": {"cell_A": [[-7.066, 0.0, 0.0], [-3.533, -10.545, 0.0], [0.0, 0.0, 50.4]], "symbols": "N Cd C N N Cd C N N Cd C N N Cd C N N Cd C N N Cd C N N Cd C N N Cd C N N Cd C N N Cd C N N Cd C N N Cd C N N Cd C N N Cd C N N Cd C N N Cd C N N Cd C N N Cd C N N Cd C N N Cd C N N Cd C N N Cd C N N Cd C N N Cd C N N Cd C N N Cd C N N Cd C N N Cd C N O Si O O Si O O Si O O Si O O Si O O Si O O Si O O Si O O Si O O Si O O Si O O Si O O Si O O Si O O Si O O Si O O Si O O Si O O Si O O Si O O Si O O Si O O Si O O Si O O Si O O Si O O Si O O Si O O Si O O Si O O Si O O Si O O Si O", "substrate_atoms": 112, "positions_from_the_learned_potential_A": [[-5.3, -3.39, 6.51], [-7.06, -2.0, 6.91], [-5.3, -4.57, 6.83], [-5.3, -0.49, 7.16], [-3.53, -2.14, 9.27], [-5.3, -0.65, 9.6], [-7.07, -3.29, 9.67], [-7.06, -4.45, 10.08], [-5.3, -0.96, 11.96], [-7.07, -4.73, 12.44], [-5.3, -2.1, 12.44], [-5.3, -3.23, 12.92], [-3.53, -5.05, 14.78], [-5.3, -3.55, 15.26], [-7.07, -0.91, 15.26], [-7.07, -2.05, 15.74], [-5.3, -3.87, 17.61], [-7.07, -2.37, 18.08], [-5.3, -5.0, 18.08], [-5.3, -0.86, 18.56], [-3.55, -2.68, 20.47], [-5.33, -1.18, 20.9], [-7.0, -3.8, 20.97], [-6.93, -4.92, 21.49], [-5.38, -1.64, 23.24], [-7.08, -5.17, 23.8], [-5.69, -2.42, 24.1], [-6.06, -3.25, 24.95], [-1.76, -3.39, 6.51], [-3.53, -2.0, 6.91], [-1.76, -4.57, 6.83], [-1.76, -0.49, 7.16], [-7.07, -2.14, 9.27], [-1.77, -0.65, 9.6], [-3.53, -3.29, 9.67], [-3.53, -4.45, 10.08], [-1.77, -0.96, 11.96], [-3.53, -4.73, 12.44], [-1.77, -2.1, 12.44], [-1.77, -3.23, 12.92], [-7.07, -5.05, 14.78], [-1.77, -3.55, 15.26], [-3.53, -0.91, 15.26], [-3.53, -2.05, 15.74], [-1.77, -3.87, 17.61], [-3.53, -2.37, 18.08], [-1.77, -5.0, 18.08], [-1.77, -0.86, 18.56], [-7.09, -2.7, 20.45], [-1.81, -1.14, 20.88], [-3.56, -3.82, 20.94], [-3.56, -4.96, 21.4], [-1.77, -1.17, 23.22], [-3.16, -5.39, 23.85], [-1.84, -2.4, 23.47], [-1.91, -3.58, 23.63], [-5.3, -8.67, 6.51], [-7.06, -7.28, 6.91], [-5.3, -9.84, 6.83], [-5.3, -5.76, 7.16], [-3.53, -7.41, 9.27], [-5.3, -5.92, 9.6], [-7.07, -8.57, 9.67], [-7.06, -9.72, 10.08], [-5.3, -6.24, 11.96], [-7.07, -10.01, 12.44], [-5.3, -7.37, 12.44], [-5.3, -8.5, 12.92], [-3.53, -10.33, 14.78], [-5.3, -8.82, 15.26], [-7.07, -6.19, 15.26], [-7.07, -7.32, 15.74], [-5.3, -9.14, 17.61], [-7.07, -7.64, 18.08], [-5.3, -10.28, 18.08], [-5.3, -6.14, 18.56], [-3.57, -7.91, 20.41], [-5.27, -6.4, 20.88], [-7.06, -9.05, 20.9], [-7.15, -10.18, 21.37], [-5.12, -6.45, 23.93], [-3.74, -0.06, 23.74], [-5.15, -7.56, 24.43], [-5.15, -8.72, 24.87], [-8.83, -8.67, 6.51], [-3.53, -7.28, 6.91], [-8.83, -9.84, 6.83], [-8.83, -5.76, 7.16], [-7.07, -7.41, 9.27], [-8.83, -5.92, 9.6], [-3.53, -8.57, 9.67], [-3.53, -9.72, 10.08], [-8.83, -6.24, 11.96], [-3.53, -10.01, 12.44], [-8.83, -7.37, 12.44], [-8.83, -8.5, 12.92], [-7.07, -10.33, 14.78], [-8.83, -8.82, 15.26], [-3.53, -6.19, 15.26], [-3.53, -7.32, 15.74], [-8.83, -9.14, 17.61], [-3.53, -7.64, 18.08], [-8.83, -10.28, 18.08], [-8.83, -6.14, 18.56], [-6.97, -7.92, 20.42], [-8.8, -6.41, 20.83], [-3.56, -9.06, 20.85], [-3.55, -10.2, 21.29], [-8.7, -6.94, 22.96], [-3.72, -10.29, 23.7], [-8.85, -8.04, 23.47], [-8.98, -9.14, 23.99], [-4.16, -7.41, 43.89], [-8.32, -9.77, 43.13], [-0.66, -1.27, 42.95], [-9.64, -9.85, 42.21], [-0.25, -0.28, 41.74], [-5.01, -9.89, 41.29], [-6.84, -1.17, 40.47], [-5.91, -9.44, 40.03], [-3.32, -7.15, 39.58], [-5.0, -9.0, 38.78], [-3.76, -8.07, 38.32], [-9.59, -9.01, 37.88], [-4.2, -7.16, 37.07], [-8.67, -9.44, 36.62], [-0.67, -1.18, 36.17], [-9.59, -9.88, 35.37], [-0.23, -0.26, 34.92], [-5.0, -9.87, 34.47], [-6.86, -1.18, 33.66], [-5.91, -9.43, 33.21], [-3.32, -7.15, 32.76], [-5.0, -9.0, 31.96], [-3.76, -8.07, 31.51], [-9.64, -9.05, 31.01], [-4.15, -7.13, 30.27], [-8.7, -9.51, 29.77], [-0.73, -1.17, 29.24], [-9.55, -9.99, 28.48], [-0.23, -0.3, 27.97], [-4.83, -9.78, 27.41], [-6.92, -1.32, 26.74], [-5.98, -9.43, 26.31], [-8.5, -5.74, 25.32], [-7.7, -3.89, 43.89], [-4.79, -6.26, 43.13], [-7.73, -8.3, 42.95], [-6.1, -6.34, 42.21], [-7.31, -7.31, 41.74], [-8.54, -6.37, 41.29], [-6.84, -8.2, 40.47], [-2.38, -5.92, 40.03], [-6.86, -3.64, 39.58], [-8.53, -5.48, 38.78], [-7.29, -4.55, 38.32], [-6.05, -5.49, 37.88], [-7.73, -3.64, 37.07], [-5.14, -5.93, 36.62], [-7.74, -8.21, 36.17], [-6.06, -6.37, 35.37], [-7.3, -7.29, 34.92], [-8.53, -6.35, 34.47], [-6.86, -8.21, 33.66], [-2.38, -5.92, 33.21], [-6.85, -3.64, 32.76], [-8.53, -5.48, 31.96], [-7.29, -4.55, 31.51], [-6.07, -5.49, 31.04], [-7.76, -3.62, 30.26], [-5.12, -5.93, 29.81], [-7.73, -8.28, 29.37], [-5.96, -6.46, 28.56], [-7.27, -7.33, 28.16], [-8.46, -6.27, 27.89], [-6.89, -8.2, 26.86], [-8.66, -5.12, 26.77], [-7.59, -3.91, 27.05], [-4.16, -0.38, 43.89], [-1.26, -2.74, 43.13], [-4.19, -4.78, 42.95], [-2.57, -2.82, 42.21], [-3.78, -3.79, 41.74], [-5.01, -2.86, 41.29], [-3.31, -4.68, 40.47], [-5.91, -2.41, 40.03], [-3.32, -0.12, 39.58], [-5.0, -1.97, 38.78], [-3.76, -1.04, 38.32], [-2.52, -1.98, 37.88], [-4.2, -0.13, 37.07], [-1.61, -2.41, 36.62], [-4.21, -4.7, 36.17], [-2.52, -2.85, 35.37], [-3.77, -3.78, 34.92], [-5.0, -2.84, 34.47], [-3.33, -4.69, 33.66], [-5.91, -2.4, 33.21], [-3.32, -0.12, 32.76], [-5.0, -1.97, 31.96], [-3.76, -1.04, 31.51], [-2.46, -1.92, 31.13], [-4.22, -0.18, 30.24], [-1.64, -2.37, 29.82], [-4.23, -4.68, 29.36], [-2.72, -2.7, 28.66], [-3.82, -3.74, 28.12], [-5.13, -3.02, 27.54], [-3.12, -4.57, 26.91], [-6.44, -2.87, 26.62], [-3.21, -0.15, 25.8]], "relaxed_positions_A": [[-5.3, -3.39, 6.51], [-7.06, -2.0, 6.91], [-5.3, -4.57, 6.83], [-5.3, -0.49, 7.16], [-3.53, -2.14, 9.27], [-5.3, -0.65, 9.6], [-7.07, -3.29, 9.67], [-7.06, -4.45, 10.08], [-5.3, -0.96, 11.96], [-7.07, -4.73, 12.44], [-5.3, -2.1, 12.44], [-5.3, -3.23, 12.92], [-3.53, -5.05, 14.78], [-5.3, -3.55, 15.26], [-7.07, -0.91, 15.26], [-7.07, -2.05, 15.74], [-5.3, -3.87, 17.61], [-7.07, -2.37, 18.08], [-5.3, -5.0, 18.08], [-5.3, -0.86, 18.56], [-3.56, -2.69, 20.46], [-5.34, -1.18, 20.9], [-7.0, -3.81, 20.97], [-6.93, -4.92, 21.49], [-5.38, -1.65, 23.24], [-7.08, -5.18, 23.79], [-5.68, -2.43, 24.11], [-6.03, -3.26, 24.97], [-1.76, -3.39, 6.51], [-3.53, -2.0, 6.91], [-1.76, -4.57, 6.83], [-1.76, -0.49, 7.16], [-7.07, -2.14, 9.27], [-1.77, -0.65, 9.6], [-3.53, -3.29, 9.67], [-3.53, -4.45, 10.08], [-1.77, -0.96, 11.96], [-3.53, -4.73, 12.44], [-1.77, -2.1, 12.44], [-1.77, -3.23, 12.92], [-7.07, -5.05, 14.78], [-1.77, -3.55, 15.26], [-3.53, -0.91, 15.26], [-3.53, -2.05, 15.74], [-1.77, -3.87, 17.61], [-3.53, -2.37, 18.08], [-1.77, -5.0, 18.08], [-1.77, -0.86, 18.56], [-7.1, -2.71, 20.44], [-1.81, -1.14, 20.88], [-3.56, -3.83, 20.94], [-3.56, -4.96, 21.4], [-1.76, -1.17, 23.22], [-3.16, -5.37, 23.87], [-1.83, -2.4, 23.47], [-1.9, -3.58, 23.62], [-5.3, -8.67, 6.51], [-7.06, -7.28, 6.91], [-5.3, -9.84, 6.83], [-5.3, -5.76, 7.16], [-3.53, -7.41, 9.27], [-5.3, -5.92, 9.6], [-7.07, -8.57, 9.67], [-7.06, -9.72, 10.08], [-5.3, -6.24, 11.96], [-7.07, -10.01, 12.44], [-5.3, -7.37, 12.44], [-5.3, -8.5, 12.92], [-3.53, -10.33, 14.78], [-5.3, -8.82, 15.26], [-7.07, -6.19, 15.26], [-7.07, -7.32, 15.74], [-5.3, -9.14, 17.61], [-7.07, -7.64, 18.08], [-5.3, -10.28, 18.08], [-5.3, -6.14, 18.56], [-3.58, -7.91, 20.4], [-5.27, -6.41, 20.89], [-7.06, -9.06, 20.9], [-7.15, -10.19, 21.37], [-5.11, -6.46, 23.92], [-3.74, -0.06, 23.75], [-5.15, -7.57, 24.43], [-5.17, -8.73, 24.87], [-8.83, -8.67, 6.51], [-3.53, -7.28, 6.91], [-8.83, -9.84, 6.83], [-8.83, -5.76, 7.16], [-7.07, -7.41, 9.27], [-8.83, -5.92, 9.6], [-3.53, -8.57, 9.67], [-3.53, -9.72, 10.08], [-8.83, -6.24, 11.96], [-3.53, -10.01, 12.44], [-8.83, -7.37, 12.44], [-8.83, -8.5, 12.92], [-7.07, -10.33, 14.78], [-8.83, -8.82, 15.26], [-3.53, -6.19, 15.26], [-3.53, -7.32, 15.74], [-8.83, -9.14, 17.61], [-3.53, -7.64, 18.08], [-8.83, -10.28, 18.08], [-8.83, -6.14, 18.56], [-6.96, -7.93, 20.41], [-8.8, -6.41, 20.83], [-3.56, -9.06, 20.84], [-3.55, -10.21, 21.28], [-8.73, -6.94, 22.96], [-3.7, -10.34, 23.71], [-8.88, -8.05, 23.45], [-9.0, -9.15, 23.97], [-4.16, -7.41, 43.88], [-8.32, -9.78, 43.12], [-0.66, -1.27, 42.94], [-9.64, -9.86, 42.2], [-0.25, -0.28, 41.73], [-5.01, -9.89, 41.28], [-6.84, -1.17, 40.46], [-5.91, -9.44, 40.02], [-3.32, -7.15, 39.57], [-5.0, -9.0, 38.77], [-3.76, -8.07, 38.32], [-9.59, -9.01, 37.87], [-4.2, -7.16, 37.06], [-8.68, -9.45, 36.61], [-0.67, -1.18, 36.16], [-9.59, -9.89, 35.36], [-0.23, -0.27, 34.91], [-5.0, -9.87, 34.46], [-6.86, -1.18, 33.65], [-5.91, -9.44, 33.2], [-3.32, -7.16, 32.75], [-5.0, -9.0, 31.95], [-3.76, -8.07, 31.5], [-9.64, -9.06, 31.0], [-4.16, -7.13, 30.26], [-8.7, -9.51, 29.76], [-0.73, -1.17, 29.23], [-9.54, -9.98, 28.47], [-0.22, -0.29, 27.96], [-4.83, -9.77, 27.41], [-6.91, -1.32, 26.73], [-5.99, -9.43, 26.31], [-8.49, -5.73, 25.32], [-7.7, -3.9, 43.88], [-4.79, -6.26, 43.12], [-7.73, -8.3, 42.94], [-6.1, -6.34, 42.2], [-7.31, -7.31, 41.73], [-8.54, -6.38, 41.28], [-6.84, -8.2, 40.46], [-2.38, -5.93, 40.02], [-6.86, -3.64, 39.57], [-8.53, -5.48, 38.77], [-7.29, -4.56, 38.32], [-6.06, -5.5, 37.87], [-7.73, -3.64, 37.06], [-5.14, -5.93, 36.61], [-7.74, -8.21, 36.16], [-6.06, -6.37, 35.36], [-7.3, -7.3, 34.91], [-8.53, -6.36, 34.46], [-6.86, -8.21, 33.65], [-2.38, -5.92, 33.2], [-6.85, -3.64, 32.75], [-8.53, -5.48, 31.95], [-7.29, -4.56, 31.5], [-6.07, -5.5, 31.03], [-7.76, -3.62, 30.25], [-5.12, -5.94, 29.8], [-7.73, -8.28, 29.38], [-5.97, -6.45, 28.54], [-7.27, -7.33, 28.16], [-8.46, -6.27, 27.89], [-6.89, -8.21, 26.86], [-8.65, -5.12, 26.77], [-7.58, -3.9, 27.06], [-4.16, -0.38, 43.88], [-1.26, -2.75, 43.12], [-4.19, -4.79, 42.94], [-2.57, -2.83, 42.2], [-3.78, -3.79, 41.73], [-5.01, -2.86, 41.28], [-3.31, -4.69, 40.46], [-5.91, -2.41, 40.02], [-3.32, -0.12, 39.57], [-5.0, -1.97, 38.77], [-3.76, -1.04, 38.32], [-2.52, -1.98, 37.87], [-4.2, -0.13, 37.06], [-1.61, -2.42, 36.61], [-4.21, -4.7, 36.16], [-2.52, -2.86, 35.36], [-3.77, -3.78, 34.91], [-5.0, -2.84, 34.46], [-3.33, -4.7, 33.65], [-5.91, -2.41, 33.2], [-3.32, -0.13, 32.75], [-5.0, -1.97, 31.95], [-3.76, -1.04, 31.5], [-2.46, -1.93, 31.13], [-4.21, -0.18, 30.23], [-1.64, -2.37, 29.81], [-4.22, -4.68, 29.36], [-2.72, -2.7, 28.66], [-3.81, -3.74, 28.12], [-5.13, -3.02, 27.55], [-3.12, -4.57, 26.91], [-6.43, -2.87, 26.62], [-3.22, -0.16, 25.81]], "largest_force_eV_per_A": 0.034}, "notes_on_the_results": {"warnings": ["Alone, the slab of SiO₂ has states deep in its gap, as a face that isn't fully reconstructed does. Its bare levels, the dipole and the work may therefore be far from a real surface's, and so may the line-up where the crystals hardly bond.", "The joined cell has rearranged, moving an atom of O in SiO₂ by 2.4 Å, and another search could end elsewhere.", "Alone, the slab of SiO₂ has rearranged, moving an atom of O by 2.7 Å, much as in the joined cell. Its bare levels are that slab's, and the work is measured against it."]}, "run_times": ["structure search with the learned potential PET-MAD and D3 (211 atoms): 812 s on 16 vCPUs (AMD EPYC).", "r²SCAN+rVV10 potentials and edges of a bulk crystal in our DFT code, 2 runs (4 to 12 atoms): 4 s each on 16 vCPUs (AMD EPYC).", "HSE06 band edges of a bulk crystal in our DFT code, 2 runs (4 to 12 atoms): 6 to 8 s each on 16 vCPUs (AMD EPYC).", "r²SCAN+rVV10 relaxation of a slab in our DFT code, 5 runs (99 to 211 atoms): 109 to 374 s each on 16 vCPUs (AMD EPYC).", "r²SCAN+rVV10 single point of a slab in our DFT code, 5 runs (99 to 211 atoms): 32 to 191 s each on 16 vCPUs (AMD EPYC)."]}